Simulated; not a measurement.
{"formula": "Ag2AtF·H2O", "space_group": "P2_1", "property": "Bader charges", "method": {"name": "r²SCAN+rVV10, with Bader's analysis of the density", "program": "our DFT code", "known_error": "In our tests on over 100 crystals, our DFT code's and VASP's mean charges of an element differed by 0.01 e in the median, and by about 0.3 e at most, in perchlorates, where our DFT code's match a calculation with all the electrons."}, "notes": ["A Bader charge is not an oxidation state: in a salt it's usually smaller, and in an alloy it also counts how the atoms share the space.", "Our own script averages the atoms' charges, and gives any maximum of the density on a bond between two like atoms of a non-metal or metalloid to those atoms.", "The values leave out spin–orbit coupling.", "The remaining notes are on the crystal's structure and ground state.", "Nearly all the compounds of At from which the hull is built are copies of like elements' compounds, so a missing competing phase is likelier than usual.", "Spin–orbit coupling, left out unless a result names it, is strong in At. In our r²SCAN tests it raised four astatides' formation energies by 0.2 eV per At atom, lowered KAtF₄'s by as much, and narrowed the astatides' gaps by up to 0.9 eV.", "The ground state's two gaps alone don't show whether spin–orbit coupling has inverted the bands.", "r²SCAN+rVV10 puts Cu's and Ag's filled d levels too high, so such a compound's gap is typically 0.6 to 1.1 eV too narrow, and can close.", "With spin–orbit coupling a gap in r²SCAN+rVV10 is usually too narrow, unless the bands are inverted, so it needn't be nearer the real one than the gap without."], "caution": "The crystal's structure or ground state is in some doubt; see the notes after the results.", "structure": {"cell": {"a": 4.716, "b": 7.906, "c": 6.086, "beta": 96.77}, "sites": [["Ag", "2a", -0.0144, 0, 0.2108], ["Ag", "2a", 0.0708, 0.1328, 0.7944], ["O", "2a", 0.2494, 0.4807, 0.4775], ["H", "2a", 0.2886, 0.3582, 0.4612], ["H", "2a", 0.434, 0.5436, 0.4974], ["At", "2a", 0.3529, 0.8044, -0.0304], ["F", "2a", 0.2969, 0.1575, 0.4748]], "relaxed_in": "r²SCAN+rVV10", "starting_structure": "a guess, made by putting other elements into another crystal's structure, with its cell estimated from like compounds, by learned potentials and a fit to DFT's volumes"}, "values": {"mean_charges_e": {"Ag": 0.44, "O": -1.27, "H": 0.66, "At": -0.13, "F": -0.79}, "mean_basin_volumes_Å3": {"Ag": 20.2, "O": 15.9, "H": 1.4, "At": 38.8, "F": 14.7}}, "ground_state": {"method": "r²SCAN+rVV10", "program": "our DFT code", "energy_above_hull_meV_per_atom": 0, "magnetic_order": "none"}, "notes_on_the_results": {"notes": ["The remaining notes are on the crystal's structure and ground state.", "The crystal's relaxation moved far from the starting structure.", "The crystal's strongest bonds, judged by their lengths, formed layers before its relaxation, and now form a three-dimensional network."]}, "run_times": {"this_property": ["Our DFT code, r²SCAN+rVV10 single point with Bader charges (14 atoms, 168 k-points): 44 s on 16 vCPUs (Intel Xeon)."]}}